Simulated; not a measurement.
{"subject": "Diffusion of C along the Σ5 (001) twist boundary of Rh (fcc)", "series": ["Solutes and the host's own atoms diffusing along the Σ5 (001) twist boundary of Rh (fcc), in which the moving element changes", "Diffusion of C along grain boundaries of Rh (fcc), in which the boundary changes", "Diffusion of C along the Σ5 (001) twist boundary of metals, in which the host changes"], "method": "Plane-wave PAW r²SCAN, at a cutoff of 450 eV, with no spin–orbit coupling, zero-point energy, tunnelling or entropy. The periodic cell has 150 sites and one defect, 8.5 Å from its images. Its size is fixed, as are the atoms at its second boundary, 13.6 Å away on one side and 15.4 Å on the other side. The perfect crystal's cell has 108 sites, and meshes that are about as dense. A learned potential proposed the defect's forms and the hops between them, some of several atoms at once, within about 4.5 Å of the boundary. An optimiser of ours then relaxed on r²SCAN's forces the forms that might be lowest, and the forms and saddles of the lowest routes, aiming at 0.03 eV/Å, on 5 k-points and with a Gaussian smearing of 0.25 eV. Those runs had no spin. Hops in which atoms pass from site to site in a ring round the cell were left out. Each relaxed hop was traced from end to end, in steps that move no atom by more than about 1 Å, so a short one may have no points but its ends and its top. No frequencies were calculated. Each energy is a single point on 27 k-points, with a search for lower electronic states, extrapolated from a smearing of 0.15 eV. There the program solves a few k-points and interpolates to the rest, and the search's trials take a coarser mesh. The other methods are such single points on r²SCAN's deciding structures, on 27 k-points, scaled to their own volume of Rh: PBEsol (390 eV, lengths × 0.9943) and RPBE (390 eV, lengths × 1.0142). Lengths, charges and moments are r²SCAN's. A route is a chain of hops that carries C on without end, at least partly along the named direction, and its migration barrier is its highest point over that defect's lowest form. Each activation energy counts from the lowest state in its own cell, so where the boundary binds the mover it can have a higher one than the crystal and still carry more. An activation energy adds the cost of forming that defect from the lowest state of C in the same cell, with the host's atoms taken from or given to the perfect crystal. C was made to travel only as an interstitial.", "known_errors": "In random cases without a gap, a second search, twice as hard and on another potential, changed the easiest direction's value by 0.03 eV on average (2% of the mean value), and by over 0.1 eV in 4 of 32, and the other direction's by 0.02 eV on average (1% of the mean value), and by over 0.1 eV in 3 of 32. In tests, mostly of metals' grain boundaries, a new search in a cell of about twice the area changed the easiest direction's value by 0.15 eV on average (8% of the mean value), and by over 0.1 eV in 7 of 12, and the other direction's by 0.13 eV on average (6% of the mean value), and by over 0.1 eV in 3 of 11. One ordered boundary or interface at 0 K isn't a real one, which is more disordered and has many routes.", "lab_check": "This sort missed its lab check, of activation energies in metals. Differences between guests in one metal were off by 0.41 eV, or 148% of their measured size. Differences between metals' self-diffusion were off by 0.50 eV, or 54% of their measured size. Most guests' measurements are of the triple product, which includes segregation, and were compared with the route's top over the guest in the perfect crystal. The median of three of our higher-energy boundaries stood for a polycrystal. Each was taken in its easiest direction, though a real polycrystal needs the harder ones too.", "clean_boundary": {"method": "r²SCAN", "crystal": "fcc", "sigma": 5, "disorientation_deg": 36.87, "energy_J_m2": 1.203, "excess_volume_A": 0.25, "work_of_separation_J_m2": 4.09, "roomiest_hole_radius_A": 2.0, "roomiest_hole_radius_in_the_bulk_A": 1.9, "repeat_in_coincidence_cells": 1, "found_by": "A search of 1,241 trials on interatomic potentials, ranked by the learned PET-MAD, varied the grains' slide, the boundary's number of atoms and its repeat, at the crystal's composition. r²SCAN relaxed the lowest candidates, and this is the lowest of those that ended soundly, or the simplest that ties with it. Another form lies within 3% of its energy."}, "doubts": ["Some of these results are doubtful; see the notes after them."], "in_the_perfect_crystal": [{"defect": "C on a site", "searched": {"PET-MAD": {"starts": 5, "forms": 1}, "r²SCAN": {"forms": 1}}, "forms": [{"form": "A", "C": {"neighbours_A": {"Rh": [1.96, 1.96, 1.96, 1.96, 2.0]}, "next_atom_beyond_those_A": 3.29, "Voronoi_volume_A3": 10.8, "from_the_nearest_Rh_site_A": 1.86, "Bader_charge_e": -0.52}, "over_the_lowest_form_eV": {"r²SCAN": 0.0}}], "lowest_form_over_the_lowest_state_of_C_here_eV": {"r²SCAN": 1.31, "PBEsol": 1.56, "RPBE": 1.27}}, {"defect": "C as an interstitial", "searched": {"PET-MAD": {"starts": 23, "forms": 2, "paths": 8}, "r²SCAN": {"forms": 2, "paths": 1}}, "forms": [{"form": "A", "C": {"neighbours_A": {"Rh": [2.0, 2.0, 2.0, 2.0, 2.0, 2.0]}, "next_atom_beyond_those_A": 3.34, "Voronoi_volume_A3": 8.0, "Bader_charge_e": -0.59}, "over_the_lowest_form_eV": {"r²SCAN": 0.0}}, {"form": "B", "C": {"neighbours_A": {"Rh": [1.86, 1.86, 1.86, 1.86]}, "next_atom_beyond_those_A": 3.18, "Voronoi_volume_A3": 9.7, "Bader_charge_e": -0.39}, "over_the_lowest_form_eV": {"r²SCAN": 1.24}}], "lowest_form_over_the_lowest_state_of_C_here_eV": {"r²SCAN": 0.0, "PBEsol": 0.0, "RPBE": 0.0}, "main_hops": [{"hop": 1, "between_forms": ["A", "B"], "atoms_that_move_A": [["C", 1.64]], "C_at_the_top": {"neighbours_A": {"Rh": [1.82, 1.82, 1.82]}, "next_atom_beyond_those_A": 2.25, "Voronoi_volume_A3": 9.2, "Bader_charge_e": -0.42}, "top_over_its_two_ends_eV": {"r²SCAN": [1.61, 0.37]}, "top_over_the_lowest_form_eV": {"r²SCAN": 1.61}}], "lowest_route_in_any_direction": {"hops_in_a_repeat": 2, "repeat_A": 2.69, "highest_hop": 1, "migration_barrier_eV": {"r²SCAN": 1.61, "PBEsol": 1.82, "RPBE": 1.54}}}], "at_the_boundary": [{"defect": "C on a site", "searched": {"PET-MAD": {"starts": 36, "forms": 21}, "r²SCAN": {"forms": 4}}, "forms": [{"form": "A", "C": {"height_A": 0.52, "neighbours_A": {"Rh": [1.92, 1.95, 1.96, 1.98]}, "next_atom_beyond_those_A": 2.7, "Voronoi_volume_A3": 11.3, "from_the_nearest_Rh_site_A": 1.04, "Bader_charge_e": -0.43}, "over_the_lowest_form_eV": {"r²SCAN": 0.0}}, {"form": "B", "C": {"height_A": 0.52, "neighbours_A": {"Rh": [1.92, 1.96, 1.96, 1.98]}, "next_atom_beyond_those_A": 2.7, "Voronoi_volume_A3": 11.3, "from_the_nearest_Rh_site_A": 1.03, "Bader_charge_e": -0.43}, "over_the_lowest_form_eV": {"r²SCAN": 0.02}}], "lowest_form_over_the_lowest_state_of_C_here_eV": {"r²SCAN": 1.04, "PBEsol": 1.26, "RPBE": 1.0}}, {"defect": "C as an interstitial", "searched": {"PET-MAD": {"starts": 136, "forms": 81, "paths": 703}, "r²SCAN": {"forms": 30, "paths": 19, "further_tops_looked_at": 18}}, "forms": [{"form": "A", "C": {"height_A": 0.59, "neighbours_A": {"Rh": [1.98, 2.02, 2.03, 2.03, 2.06]}, "next_atom_beyond_those_A": 2.45, "Voronoi_volume_A3": 9.0, "Bader_charge_e": -0.57}, "over_the_lowest_form_eV": {"r²SCAN": 0.0}}, {"form": "B", "C": {"height_A": 0.59, "neighbours_A": {"Rh": [1.98, 2.02, 2.03, 2.03, 2.06]}, "next_atom_beyond_those_A": 2.45, "Voronoi_volume_A3": 9.0, "Bader_charge_e": -0.57}, "over_the_lowest_form_eV": {"r²SCAN": 0.0}}, {"form": "C", "C": {"height_A": 1.32, "neighbours_A": {"Rh": [1.98, 2.02, 2.03, 2.04, 2.06]}, "next_atom_beyond_those_A": 2.46, "Voronoi_volume_A3": 9.0, "Bader_charge_e": -0.57}, "host_atoms_well_off_their_sites": 8, "over_the_lowest_form_eV": {"r²SCAN": 0.01}}, {"form": "D", "C": {"height_A": 0.58, "neighbours_A": {"Rh": [1.98, 2.02, 2.03, 2.04, 2.06]}, "next_atom_beyond_those_A": 2.46, "Voronoi_volume_A3": 9.0, "Bader_charge_e": -0.57}, "over_the_lowest_form_eV": {"r²SCAN": 0.01}}, {"form": "E", "C": {"height_A": 2.46, "neighbours_A": {"Rh": [1.98, 2.02, 2.03, 2.04, 2.06]}, "next_atom_beyond_those_A": 2.48, "Voronoi_volume_A3": 9.0, "Bader_charge_e": -0.57}, "host_atoms_well_off_their_sites": 8, "over_the_lowest_form_eV": {"r²SCAN": 0.01}}, {"form": "F", "C": {"height_A": 1.32, "neighbours_A": {"Rh": [1.98, 2.02, 2.03, 2.03, 2.06]}, "next_atom_beyond_those_A": 2.46, "Voronoi_volume_A3": 9.0, "Bader_charge_e": -0.57}, "host_atoms_well_off_their_sites": 8, "over_the_lowest_form_eV": {"r²SCAN": 0.01}}, {"form": "G", "C": {"height_A": 2.47, "neighbours_A": {"Rh": [1.98, 2.02, 2.03, 2.04, 2.06]}, "next_atom_beyond_those_A": 2.47, "Voronoi_volume_A3": 9.0, "Bader_charge_e": -0.57}, "host_atoms_well_off_their_sites": 8, "over_the_lowest_form_eV": {"r²SCAN": 0.01}}, {"form": "H", "C": {"height_A": 0.87, "neighbours_A": {"Rh": [1.99, 1.99, 1.99, 1.99, 2.04, 2.05]}, "next_atom_beyond_those_A": 3.37, "Voronoi_volume_A3": 8.1, "Bader_charge_e": -0.6}, "host_atoms_well_off_their_sites": 8, "over_the_lowest_form_eV": {"r²SCAN": 0.15}}, {"form": "I", "C": {"height_A": 0.87, "neighbours_A": {"Rh": [1.98, 2.01, 2.05, 2.1, 2.12]}, "next_atom_beyond_those_A": 2.53, "Voronoi_volume_A3": 9.8, "Bader_charge_e": -0.54}, "host_atoms_well_off_their_sites": 4, "over_the_lowest_form_eV": {"r²SCAN": 0.51}}, {"form": "J", "C": {"height_A": 0.87, "neighbours_A": {"Rh": [1.98, 2.01, 2.05, 2.1, 2.12]}, "next_atom_beyond_those_A": 2.53, "Voronoi_volume_A3": 9.8, "Bader_charge_e": -0.54}, "host_atoms_well_off_their_sites": 4, "over_the_lowest_form_eV": {"r²SCAN": 0.51}}, {"form": "K", "C": {"height_A": 0.87, "neighbours_A": {"Rh": [1.98, 2.01, 2.05, 2.1, 2.12]}, "next_atom_beyond_those_A": 2.54, "Voronoi_volume_A3": 9.8, "Bader_charge_e": -0.54}, "host_atoms_well_off_their_sites": 4, "over_the_lowest_form_eV": {"r²SCAN": 0.52}}, {"form": "L", "C": {"height_A": 1.64, "neighbours_A": {"Rh": [1.87, 1.89, 1.93, 1.97]}, "next_atom_beyond_those_A": 2.87, "Voronoi_volume_A3": 10.4, "Bader_charge_e": -0.41}, "over_the_lowest_form_eV": {"r²SCAN": 0.83}}], "lowest_form_over_the_lowest_state_of_C_here_eV": {"r²SCAN": 0.0, "PBEsol": 0.0, "RPBE": 0.0}, "main_hops": [{"hop": 1, "between_forms": ["K", "B"], "atoms_that_move_A": [["C", 2.66], ["Rh", 1.26], ["Rh", 1.24], ["Rh", 1.24], ["Rh", 1.22]], "C_at_the_top": {"height_A": 0.75, "neighbours_A": {"Rh": [1.95, 1.96, 1.96, 2.02]}, "next_atom_beyond_those_A": 2.47, "Voronoi_volume_A3": 10.2, "Bader_charge_e": -0.47}, "top_over_its_two_ends_eV": {"r²SCAN": [0.49, 1.01]}, "top_over_the_lowest_form_eV": {"r²SCAN": 1.01}}, {"hop": 2, "between_forms": ["J", "D"], "atoms_that_move_A": [["C", 2.65], ["Rh", 1.26], ["Rh", 1.25], ["Rh", 1.23], ["Rh", 1.23]], "C_at_the_top": {"height_A": 0.75, "neighbours_A": {"Rh": [1.95, 1.96, 1.96, 2.02]}, "next_atom_beyond_those_A": 2.45, "Voronoi_volume_A3": 10.2, "Bader_charge_e": -0.47}, "top_over_its_two_ends_eV": {"r²SCAN": [0.5, 1.0]}, "top_over_the_lowest_form_eV": {"r²SCAN": 1.01}}, {"hop": 3, "between_forms": ["I", "A"], "atoms_that_move_A": [["C", 2.66], ["Rh", 1.26], ["Rh", 1.25], ["Rh", 1.25], ["Rh", 1.22]], "C_at_the_top": {"height_A": 0.76, "neighbours_A": {"Rh": [1.95, 1.96, 1.96, 2.02]}, "next_atom_beyond_those_A": 2.45, "Voronoi_volume_A3": 10.2, "Bader_charge_e": -0.47}, "top_over_its_two_ends_eV": {"r²SCAN": [0.5, 1.01]}, "top_over_the_lowest_form_eV": {"r²SCAN": 1.01}}, {"hop": 4, "between_forms": ["F", "I"], "atoms_that_move_A": [["C", 1.9], ["Rh", 1.3], ["Rh", 1.25], ["Rh", 1.24], ["Rh", 1.23]], "C_at_the_top": {"height_A": 1.16, "neighbours_A": {"Rh": [1.95, 1.96, 1.96, 2.01]}, "next_atom_beyond_those_A": 2.48, "Voronoi_volume_A3": 10.2, "Bader_charge_e": -0.47}, "top_over_its_two_ends_eV": {"r²SCAN": [1.0, 0.5]}, "top_over_the_lowest_form_eV": {"r²SCAN": 1.01}}, {"hop": 5, "between_forms": ["C", "J"], "atoms_that_move_A": [["C", 1.9], ["Rh", 1.3], ["Rh", 1.25], ["Rh", 1.24], ["Rh", 1.23]], "C_at_the_top": {"height_A": 1.15, "neighbours_A": {"Rh": [1.95, 1.96, 1.96, 2.02]}, "next_atom_beyond_those_A": 2.46, "Voronoi_volume_A3": 10.2, "Bader_charge_e": -0.47}, "top_over_its_two_ends_eV": {"r²SCAN": [1.01, 0.5]}, "top_over_the_lowest_form_eV": {"r²SCAN": 1.02}}, {"hop": 6, "between_forms": ["E", "H"], "atoms_that_move_A": [["C", 2.45]], "C_at_the_top": {"height_A": 1.57, "neighbours_A": {"Rh": [1.82, 1.85, 1.87]}, "next_atom_beyond_those_A": 2.48, "Voronoi_volume_A3": 10.2, "Bader_charge_e": -0.42}, "top_over_its_two_ends_eV": {"r²SCAN": [1.17, 1.03]}, "top_over_the_lowest_form_eV": {"r²SCAN": 1.18}}, {"hop": 7, "between_forms": ["G", "H"], "atoms_that_move_A": [["C", 2.46]], "C_at_the_top": {"height_A": 1.57, "neighbours_A": {"Rh": [1.82, 1.85, 1.87]}, "next_atom_beyond_those_A": 2.47, "Voronoi_volume_A3": 10.2, "Bader_charge_e": -0.43}, "top_over_its_two_ends_eV": {"r²SCAN": [1.18, 1.04]}, "top_over_the_lowest_form_eV": {"r²SCAN": 1.19}}, {"hop": 8, "between_forms": ["A", "L"], "atoms_that_move_A": [["C", 1.66]], "C_at_the_top": {"height_A": 1.44, "neighbours_A": {"Rh": [1.85, 1.86, 1.88]}, "next_atom_beyond_those_A": 2.39, "Voronoi_volume_A3": 10.0, "Bader_charge_e": -0.44}, "top_over_its_two_ends_eV": {"r²SCAN": [1.19, 0.36]}, "top_over_the_lowest_form_eV": {"r²SCAN": 1.19}}], "lowest_route_along_[310]": {"highest_hop": 8, "migration_barrier_eV": {"r²SCAN": 1.19, "PBEsol": 1.41, "RPBE": 1.12}}, "lowest_route_along_[-130]": {"hops_in_a_repeat": 8, "repeat_A": {"[310]": 0.0, "[-130]": 12.02}, "highest_hop": 5}}], "result": {"in the perfect crystal": {"carried_in_r²SCAN_by": "C as an interstitial", "activation_energy_eV": {"r²SCAN": 1.61, "PBEsol": 1.82, "RPBE": 1.54}}, "along [310]": {"carried_in_r²SCAN_by": "C as an interstitial", "activation_energy_eV": {"r²SCAN": 1.19, "PBEsol": 1.41, "RPBE": 1.12}}, "along [-130]": {"carried_in_r²SCAN_by": "C as an interstitial"}, "segregation_energy_eV_negative_if_bound": {"r²SCAN": -0.58, "PBEsol": -0.63, "RPBE": -0.46}, "with_the_segregation_energy_counted": {"about": "That difference plus the segregation energy is the change in the activation energy of the flux of C, while it's dilute and in equilibrium with the perfect crystal. A strongly bound one soon fills its sites, and then gains less."}, "log10_rates": {"about": "The common logarithm of (kT/h) exp(−E/kT), per second, with that activation energy as E. The prefactor is assumed, and entropies and correlation are left out, so it may be off by a few powers of ten.", "at_100_C": {"perfect crystal": {"r²SCAN": -8.9, "PBEsol": -11.7, "RPBE": -7.9, "spread": 3.8}}, "at_400_C": {"perfect crystal": {"r²SCAN": 1.1, "PBEsol": -0.5, "RPBE": 1.6, "spread": 2.1}}}}, "structures": {"of": "C as an interstitial, at the boundary, relaxed in r²SCAN", "cell_A": [[6.0093, 6.0093, 0.0], [-6.0093, 6.0093, 0.0], [-1.7949, 2.9904, 29.013]], "boundary_at_z_A": 14.51, "symbols": "Rh Rh Rh Rh Rh Rh Rh Rh Rh Rh Rh Rh Rh Rh Rh Rh Rh Rh Rh Rh Rh Rh Rh Rh Rh Rh Rh Rh Rh Rh Rh Rh Rh Rh Rh Rh Rh Rh Rh Rh Rh Rh Rh Rh Rh Rh Rh Rh Rh Rh Rh Rh Rh Rh Rh Rh Rh Rh Rh Rh Rh Rh Rh Rh Rh Rh Rh Rh Rh Rh Rh Rh Rh Rh Rh Rh Rh Rh Rh Rh Rh Rh Rh Rh Rh Rh Rh Rh Rh Rh Rh Rh Rh Rh Rh Rh Rh Rh Rh Rh Rh Rh Rh Rh Rh Rh Rh Rh Rh Rh Rh Rh Rh Rh Rh Rh Rh Rh Rh Rh Rh Rh Rh Rh Rh Rh Rh Rh Rh Rh Rh Rh Rh Rh Rh Rh Rh Rh Rh Rh Rh Rh Rh Rh Rh Rh Rh Rh Rh Rh C", "lowest_form_A": [[1.2, 3.61, 0.05], [4.21, 0.6, 1.85], [1.78, 5.39, 2.1], [0.62, 1.82, 2.1], [5.42, 4.19, 2.1], [2.99, 3.03, 2.1], [1.83, 5.38, 28.81], [4.2, 4.18, 28.82], [0.62, 3.02, 28.82], [2.99, 7.82, 28.82], [1.2, 9.62, 0.05], [4.21, 6.61, 1.85], [1.78, 11.4, 2.1], [0.62, 7.83, 2.1], [5.42, 10.2, 2.1], [2.99, 9.04, 2.1], [1.83, 11.4, 28.81], [4.2, 10.19, 28.82], [0.62, 9.03, 28.82], [2.99, 13.83, 28.82], [4.81, 2.39, 3.91], [3.61, 4.82, 3.91], [2.42, 1.2, 3.91], [-0.01, 6.02, 3.91], [1.21, 3.61, 3.95], [5.41, 4.21, 5.82], [0.61, 1.8, 5.82], [3.02, 3.01, 5.82], [4.21, 6.62, 5.82], [1.81, 5.42, 5.82], [4.82, 2.41, 7.71], [0.01, 6.02, 7.72], [2.42, 1.22, 7.72], [3.61, 4.81, 7.71], [1.2, 3.62, 7.72], [4.22, 6.61, 9.61], [1.82, 5.42, 9.61], [0.61, 1.81, 9.6], [5.42, 4.23, 9.62], [3.01, 3.01, 9.61], [4.82, 2.42, 11.48], [0.04, 6.01, 11.5], [2.43, 7.21, 11.51], [3.61, 4.83, 11.52], [1.23, 3.62, 11.51], [3.02, 3.01, 13.33], [-0.59, 4.18, 13.31], [0.61, 1.83, 13.36], [4.24, 6.64, 13.36], [1.84, 5.4, 13.57], [4.77, 2.48, 15.39], [1.23, 7.18, 15.62], [3.58, 5.95, 15.65], [-0.01, 4.78, 15.64], [2.35, 3.59, 15.66], [-0.62, 6.6, 17.55], [0.57, 2.98, 17.51], [4.2, 4.17, 17.48], [3.0, 7.78, 17.49], [1.8, 5.38, 17.53], [2.4, 3.58, 19.4], [-0.02, 4.78, 19.4], [3.6, 5.99, 19.4], [-1.21, 2.38, 19.41], [1.19, 7.2, 19.4], [4.19, 4.19, 21.3], [2.99, 7.79, 21.3], [0.59, 2.99, 21.3], [1.8, 5.39, 21.3], [-0.6, 6.59, 21.31], [-1.21, 2.39, 23.2], [2.4, 3.59, 23.2], [0.0, 4.79, 23.2], [1.2, 7.2, 23.2], [3.6, 5.99, 23.2], [-0.6, 6.6, 25.09], [3.0, 7.79, 25.09], [4.21, 4.19, 25.1], [0.59, 2.99, 25.09], [1.8, 5.4, 25.1], [2.4, 3.6, 26.96], [3.62, 6.0, 27.0], [-0.0, 4.81, 27.0], [1.19, 7.2, 27.0], [-1.2, 8.39, 27.0], [4.81, 8.4, 3.91], [3.61, 10.83, 3.91], [2.42, 7.21, 3.91], [-0.01, 12.02, 3.91], [1.21, 9.62, 3.95], [5.4, 10.22, 5.82], [0.61, 7.81, 5.82], [3.02, 9.02, 5.82], [4.21, 12.62, 5.82], [1.81, 11.43, 5.82], [4.82, 8.42, 7.72], [0.01, 12.02, 7.71], [2.42, 7.22, 7.72], [3.61, 10.82, 7.72], [1.21, 9.62, 7.72], [4.21, 12.62, 9.61], [1.81, 11.43, 9.62], [0.62, 7.82, 9.62], [5.42, 10.24, 9.61], [3.01, 9.03, 9.62], [4.82, 8.42, 11.49], [0.03, 12.03, 11.53], [2.4, 13.22, 11.52], [3.61, 10.84, 11.52], [1.23, 9.65, 11.52], [3.04, 9.01, 13.35], [-0.61, 10.23, 13.34], [0.64, 7.87, 13.3], [4.31, 12.64, 13.35], [1.82, 11.43, 13.59], [4.79, 8.4, 15.4], [1.2, 13.2, 15.67], [3.5, 11.96, 15.66], [0.03, 10.83, 15.67], [2.37, 9.59, 15.67], [-0.62, 12.61, 17.48], [0.59, 9.0, 17.51], [4.19, 10.16, 17.51], [2.98, 13.82, 17.52], [1.78, 11.4, 17.55], [2.4, 9.58, 19.4], [-0.03, 10.79, 19.41], [3.6, 12.0, 19.41], [-1.22, 8.39, 19.41], [1.19, 13.2, 19.42], [4.19, 10.2, 21.3], [3.0, 13.8, 21.3], [0.59, 9.0, 21.3], [1.79, 11.4, 21.3], [-0.61, 12.6, 21.31], [-1.22, 8.4, 23.2], [2.4, 9.6, 23.2], [-0.0, 10.8, 23.2], [1.2, 13.21, 23.2], [3.6, 12.0, 23.2], [-0.6, 12.61, 25.09], [3.0, 13.8, 25.09], [4.21, 10.2, 25.09], [0.59, 9.0, 25.1], [1.8, 11.41, 25.1], [2.4, 9.6, 26.96], [3.62, 12.01, 27.0], [-0.0, 10.82, 27.0], [1.19, 13.21, 27.0], [-1.2, 14.4, 27.0], [5.33, 0.6, 15.1]], "top_of_the_easiest_route_A": [[1.2, 3.61, 0.05], [4.21, 0.6, 1.85], [1.78, 5.39, 2.1], [0.62, 1.82, 2.1], [5.42, 4.19, 2.1], [2.99, 3.03, 2.1], [1.83, 5.38, 28.81], [4.2, 4.18, 28.82], [0.62, 3.02, 28.82], [2.99, 7.82, 28.82], [1.2, 9.62, 0.05], [4.21, 6.61, 1.85], [1.78, 11.4, 2.1], [0.62, 7.83, 2.1], [5.42, 10.2, 2.1], [2.99, 9.04, 2.1], [1.83, 11.4, 28.81], [4.2, 10.19, 28.82], [0.62, 9.03, 28.82], [2.99, 13.83, 28.82], [4.8, 2.39, 3.91], [3.61, 4.82, 3.91], [2.42, 1.2, 3.91], [-0.01, 6.01, 3.91], [1.2, 3.6, 3.95], [5.4, 4.21, 5.82], [0.6, 1.79, 5.82], [3.02, 3.0, 5.82], [4.21, 6.61, 5.82], [1.81, 5.42, 5.82], [4.82, 2.4, 7.72], [0.0, 6.0, 7.71], [2.41, 1.21, 7.72], [3.6, 4.8, 7.71], [1.2, 3.6, 7.71], [4.2, 6.61, 9.61], [1.81, 5.4, 9.6], [0.61, 1.8, 9.62], [5.4, 4.21, 9.62], [3.01, 3.01, 9.61], [4.81, 2.4, 11.49], [0.01, 6.0, 11.52], [2.4, 7.2, 11.52], [3.6, 4.81, 11.54], [1.21, 3.6, 11.53], [3.08, 2.97, 13.38], [-0.62, 4.16, 13.35], [0.66, 1.86, 13.45], [4.23, 6.68, 13.39], [1.75, 5.39, 13.5], [4.8, 2.42, 15.48], [1.43, 7.15, 15.62], [3.63, 5.18, 15.38], [-0.09, 5.09, 15.65], [1.76, 3.46, 15.46], [-0.62, 6.67, 17.52], [0.55, 2.99, 17.6], [4.24, 4.16, 17.59], [3.08, 7.79, 17.53], [1.82, 5.33, 17.48], [2.41, 3.6, 19.42], [-0.0, 4.82, 19.41], [3.61, 5.99, 19.42], [-1.23, 2.4, 19.43], [1.22, 7.21, 19.39], [4.21, 4.21, 21.31], [2.99, 7.81, 21.3], [0.61, 3.0, 21.3], [1.8, 5.41, 21.3], [-0.6, 6.6, 21.31], [-1.21, 2.4, 23.2], [2.41, 3.6, 23.2], [0.01, 4.8, 23.2], [1.2, 7.21, 23.2], [3.61, 6.01, 23.2], [-0.6, 6.6, 25.1], [3.01, 7.8, 25.09], [4.22, 4.2, 25.09], [0.6, 3.0, 25.1], [1.8, 5.41, 25.09], [2.41, 3.6, 26.96], [3.62, 6.01, 27.0], [-0.0, 4.82, 27.0], [1.19, 7.2, 27.0], [-1.19, 8.39, 27.0], [4.8, 8.4, 3.91], [3.61, 10.83, 3.91], [2.42, 7.21, 3.91], [-0.01, 12.02, 3.91], [1.2, 9.62, 3.95], [5.4, 10.21, 5.82], [0.6, 7.8, 5.82], [3.01, 9.01, 5.82], [4.21, 12.62, 5.82], [1.81, 11.42, 5.82], [4.82, 8.41, 7.72], [0.0, 12.01, 7.72], [2.41, 7.22, 7.71], [3.6, 10.81, 7.72], [1.2, 9.62, 7.72], [4.21, 12.61, 9.61], [1.8, 11.42, 9.64], [0.6, 7.8, 9.61], [5.42, 10.21, 9.61], [3.0, 9.01, 9.61], [4.81, 8.4, 11.5], [-0.01, 12.03, 11.51], [2.42, 13.23, 11.51], [3.62, 10.81, 11.5], [1.19, 9.6, 11.49], [2.98, 8.98, 13.38], [-0.64, 10.23, 13.42], [0.56, 7.83, 13.35], [4.28, 12.57, 13.45], [1.8, 11.4, 13.34], [4.84, 8.4, 15.46], [2.47, 13.08, 15.21], [3.48, 10.75, 15.21], [0.09, 12.04, 15.23], [1.16, 9.68, 15.2], [-0.59, 12.6, 17.57], [0.59, 9.0, 17.55], [4.22, 10.22, 17.56], [3.0, 13.87, 17.52], [1.81, 11.4, 17.31], [2.4, 9.64, 19.39], [0.02, 10.81, 19.39], [3.59, 12.03, 19.37], [-1.19, 8.4, 19.43], [1.2, 13.21, 19.38], [4.2, 10.22, 21.3], [3.0, 13.8, 21.3], [0.6, 9.01, 21.3], [1.8, 11.42, 21.29], [-0.59, 12.62, 21.31], [-1.2, 8.41, 23.2], [2.41, 9.61, 23.2], [0.01, 10.81, 23.2], [1.2, 13.22, 23.19], [3.61, 12.01, 23.2], [-0.6, 12.62, 25.09], [3.01, 13.81, 25.09], [4.22, 10.21, 25.09], [0.6, 9.01, 25.1], [1.81, 11.42, 25.09], [2.41, 9.61, 26.96], [3.62, 12.02, 27.0], [-0.0, 10.83, 27.0], [1.19, 13.21, 27.0], [-1.19, 14.4, 27.0], [9.4, 1.1, 15.66]]}, "notes_on_the_results": {"doubts": ["For C as an interstitial, at the boundary: its highest hop along [-130] moves 5 atoms at once, by 6.9 Å in all, in a cell only 8.5 Å wide, so its barrier may depend on that width."]}, "run_times": ["search for forms and paths on the learned potential PET-MAD, 15 runs (108 to 151 atoms): 3 to 1,285 s each on 8 vCPUs (AMD EPYC, Intel Xeon).", "search for forms and paths on the learned potential PET-MAD (151 atoms): 6,643 s on 16 vCPUs (AMD EPYC).", "r²SCAN relaxations of forms, paths and saddles in the DFT code, 60 runs (150 to 151 atoms): 104 to 2,217 s each on 16 vCPUs (AMD EPYC, Intel Xeon).", "r²SCAN single point, with a search for lower electronic states, in the DFT code, 6 runs (108 to 150 atoms): 342 to 3,178 s each on 16 vCPUs (AMD EPYC, Intel Xeon, Intel Xeon Platinum 8375C).", "PBEsol stresses of the perfect crystal, for its lattice, in the DFT code (1 atoms): 6 s on 16 vCPUs (AMD EPYC).", "PBEsol single point, with a search for lower electronic states, in the DFT code, 8 runs (150 to 151 atoms): 30 to 43 s each on one H100.", "RPBE stresses of the perfect crystal, for its lattice, in the DFT code (1 atoms): 5 s on 16 vCPUs (AMD EPYC).", "RPBE single point, with a search for lower electronic states, in the DFT code, 8 runs (150 to 151 atoms): 28 to 34 s each on one H100.", "r²SCAN single point, with a search for lower electronic states, in the DFT code, 20 runs (151 atoms): 62 to 91 s each on one H100.", "r²SCAN single point, with a search for lower electronic states, in the DFT code, 2 runs (108 to 150 atoms): 39 to 83 s each on one H200.", "PBEsol single point, with a search for lower electronic states, in the DFT code, 4 runs (108 to 150 atoms): 207 to 1,060 s each on 16 vCPUs (AMD EPYC 9755, Intel Xeon, Intel Xeon 6975P-C).", "RPBE single point, with a search for lower electronic states, in the DFT code, 4 runs (108 to 150 atoms): 138 to 733 s each on 16 vCPUs (AMD EPYC, AMD EPYC 9R45).", "r²SCAN relaxations of forms, paths and saddles in the DFT code, 4 runs (108 to 109 atoms): 269 to 455 s each on 8 vCPUs (AMD EPYC, Intel Xeon).", "PBEsol single point, with a search for lower electronic states, in the DFT code (108 atoms): 25 s on one H200.", "RPBE single point, with a search for lower electronic states, in the DFT code (108 atoms): 25 s on one H200."]}